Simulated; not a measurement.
{"material": "I-42d CuInTe₂(110) on Fm-3m Mg₂Si(110)", "family": "junctions of semiconductors and insulators", "design": {"substrate": "Mg2Si", "film": "CuInTe2", "fit": 1}, "method": "One abrupt interface between two stoichiometric slabs in vacuum, at 0 K, with the film strained to the substrate. Indices are on the axes of each space group's standard setting. Each crystal was relaxed beforehand in r²SCAN+rVV10 in VASP. The learned potential PET-MAD ranked its faces and endings, and with D3 chose the arrangement, and but for magnetic metals and some other magnets set the film's thinning and inner displacements and each slab's far face, which DFT holds as they are. r²SCAN+rVV10 in our DFT code (PAW, 480 eV, dipole correction) relaxed up to 6 Å on each side of the interface, and the same atoms of each slab alone, for up to three pairs of endings. The values are those of the pair with the highest work of separation less the cost of its two cuts, which is the potential's less what the bare slabs gain in DFT. Band edges are those of the unstrained bulk crystals in HSE06, plus any spin–orbit shift from r²SCAN in VASP, lined up by the atoms' potentials in each slab's middle, and followed to the interface along any field there.", "check_against_measurements": {"summary": "The valence offsets were compared with published measurements on 103 pairs, whatever face was measured, and the conduction offsets on 40, many of them derived from measured gaps. They were 0.91 and 0.93 eV off (root mean square). Half of the valence offsets were within 0.38 eV, but 19 missed by over 1 eV, and the worst by 3.9 eV. Sorted afterwards, those with a face that is said to be made neutral by a partly filled plane, or with a warning of a field, did no better than predicting no change, and those with a gap of over 6 eV were about 1.2 eV off. The work and the dipole are unchecked. About a fifth of the library was added after this comparison: most of its magnets, ordered alloys and semimetals, every crystal of over 24 atoms, and those with Pr, Nd or a noble gas.", "properties": {"valence offset": {"bar": "missed, with a mean error in a change of 0.92 eV, against a bar of 0.35 and 1.76 for predicting no change", "least_change_taken_as_resolved": "0.95 eV"}, "conduction offset": {"bar": "missed, with a mean error in a change of 0.70 eV, against a bar of 0.35 and 1.42 for predicting no change", "least_change_taken_as_resolved": "0.95 eV"}}}, "known_limit": "Our DFT code often warns that a k-mesh, which is shifted off Γ, lacks the crystal's symmetry. For 107 bulk crystals with that warning, the HSE06 gaps were within 0.1 eV of VASP's. Its effect on the slabs is untested.", "warnings": ["Nothing tests how far the two crystals would react in time, or whether this interface could be grown. Other faces, endings or oxygen contents can give very different values."], "substrate": {"formula": "Mg2Si", "space_group": "Fm-3m", "lattice_lengths_A": [6.322, 6.322, 6.322], "face": "(110)", "cells_in_the_ending": 1, "outer_planes_before_relaxing": "Mg₂Si, Mg₂Si at 2.2 Å", "on_the_relaxed_bare_face": "each element's outermost atom lies at a depth of 0.0 Å for Si and 0.1 Å for Mg", "hse06_gap_eV": 0.54, "r2scan_rvv10_gap_without_spin_orbit_coupling_eV": 0.4, "spin_orbit_coupling_included": false, "bare_ionisation_energy_eV": 4.24, "bare_electron_affinity_eV": 3.7}, "film": {"formula": "CuInTe2", "space_group": "I-42d", "lattice_lengths_A": [6.209, 6.209, 12.407], "face": "(110)", "cells_in_the_ending": 1, "outer_planes_before_relaxing": "CuInTe, Te at 0.3 Å, CuInTe at 2.3 Å, Te at 2.5 Å", "on_the_relaxed_bare_face": "each element's outermost atom lies at a depth of 0.0 Å for Te, 0.8 Å for Cu and 0.8 Å for In", "note": "The lattice lengths are the unstrained crystal's, and the bare levels the strained film's.", "hse06_gap_eV": 0.83, "r2scan_rvv10_gap_without_spin_orbit_coupling_eV": 0.46, "spin_orbit_coupling_included": true, "bare_ionisation_energy_eV": 5.01, "bare_electron_affinity_eV": 4.18}, "fit": "1 cell of CuInTe₂(110) on 2 of Mg₂Si(110), with [1-1-1] along [1-1-2], in 56.5 Å² and 104 atoms; the film is strained by +1.9% and +1.8% in the plane and −1.4% along its normal", "values": {"valence_offset_eV": -0.29, "conduction_offset_eV": 0.01, "work_of_separation_J_per_m2": 1.35, "shortest_distance_across_A": 2.34, "interface_dipole_eV": 0.48, "alignment": "between types I and II, as the two conduction edges are nearly level"}, "standard_errors": {}, "definitions": {"valence_offset_eV": "The film's valence edge less the substrate's.", "conduction_offset_eV": "The film's conduction edge less the substrate's.", "work_of_separation_J_per_m2": "The energy to part the interface into two relaxed slabs, with the film still strained.", "shortest_distance_across_A": "The shortest distance between an atom of the substrate and one of the film.", "interface_dipole_eV": "How far joining raises the film's levels against the substrate's, from where a common vacuum level puts them."}, "search": ["the learned potential PET-MAD, with D3's dispersion, relaxed 32 placings, and has a work of separation of 1.49 J/m² for this one", "Mg₂Si ends, before relaxing and in one cell of its face, in Mg₂Si, Mg₂Si at 2.2 Å", "CuInTe₂ ends, before relaxing and in one cell of its face, in CuInTe, Te at 0.3 Å, CuInTe at 2.3 Å, Te at 2.5 Å"], "other_endings": [], "bonding": "shortest distance across 2.34 Å (Cu–Si, the film's atom first); contacts within 1.17 times their covalent radii and 0.7 Å of both atoms' shortest: Cu–Si 1.8 per nm² at 2.34 Å, In–Si 1.8 per nm² at 2.59 Å, Te–Mg 7.1 per nm² at 2.84–2.92 Å, Cu–Mg 1.8 per nm² at 2.87 Å, In–Mg 1.8 per nm² at 3.25 Å", "structure": {"cell_A": [[4.47, 6.322, 0.0], [-4.47, 6.322, 0.0], [0.0, 0.0, 57.6]], "symbols": "Mg Mg Si Mg Mg Si Mg Mg Si Mg Mg Si Mg Mg Si Mg Mg Si Mg Mg Si Mg Mg Si Mg Mg Si Mg Mg Si Mg Mg Si Mg Mg Si Mg Mg Si Mg Mg Si Mg Mg Si Mg Mg Si Mg Mg Si Mg Mg Si Mg Mg Si Mg Mg Si Te Cu In Te Te Cu In Te Te Cu In Te Te Cu In Te Te Cu In Te Te Cu In Te Te Cu In Te Te Cu In Te Te Cu In Te Te Cu In Te Te Cu In Te", "substrate_atoms": 60, "positions_from_the_learned_potential_A": [[-0.0, 4.61, 6.86], [-0.0, 1.7, 6.85], [2.23, 3.16, 6.74], [-2.23, 7.93, 8.97], [2.24, 4.72, 8.97], [-4.47, 6.32, 8.95], [0.0, 4.74, 11.23], [0.0, 1.58, 11.23], [2.24, 3.16, 11.23], [-2.24, 7.9, 13.46], [2.24, 4.74, 13.46], [0.0, 0.0, 13.46], [-0.0, 4.74, 15.7], [0.0, 1.58, 15.7], [2.24, 3.16, 15.7], [-2.24, 7.9, 17.93], [2.24, 4.74, 17.93], [0.0, 0.0, 17.93], [0.0, 4.74, 20.17], [0.0, 1.58, 20.17], [2.24, 3.16, 20.17], [-2.24, 7.9, 22.4], [2.24, 4.75, 22.39], [-0.0, 12.64, 22.36], [-0.01, 4.71, 24.6], [-0.02, 1.54, 24.58], [2.22, 3.18, 24.62], [-2.32, 7.76, 26.67], [2.26, 4.72, 26.9], [-0.01, 12.58, 26.8], [-0.0, 10.93, 6.86], [-0.0, 8.03, 6.85], [2.23, 9.48, 6.74], [2.24, 7.93, 8.97], [-2.23, 4.72, 8.97], [0.0, 6.32, 8.95], [0.0, 11.06, 11.23], [-0.0, 7.9, 11.23], [2.24, 9.48, 11.23], [2.24, 7.9, 13.46], [-2.24, 4.74, 13.46], [0.0, 6.32, 13.46], [0.0, 11.06, 15.7], [-0.0, 7.9, 15.7], [2.24, 9.48, 15.7], [2.24, 7.9, 17.93], [-2.24, 4.74, 17.93], [0.0, 6.32, 17.93], [0.0, 11.06, 20.17], [-0.0, 7.9, 20.17], [2.24, 9.48, 20.17], [2.23, 7.91, 22.4], [-2.24, 4.75, 22.39], [-0.0, 6.33, 22.39], [0.0, 11.08, 24.62], [0.01, 7.93, 24.62], [-2.23, 3.18, 24.62], [2.32, 7.81, 26.74], [-2.27, 4.71, 26.94], [-0.0, 6.3, 26.79], [-2.14, 9.33, 50.78], [0.02, 8.18, 50.01], [-0.15, 1.94, 49.98], [2.03, 9.43, 50.86], [-0.16, 6.07, 48.63], [-2.18, 4.39, 48.65], [2.27, 4.63, 48.49], [-4.25, 6.05, 48.33], [2.36, 9.27, 46.49], [-0.0, 1.42, 46.38], [-0.02, 7.74, 46.35], [2.08, 2.97, 46.2], [4.32, 6.13, 44.33], [2.23, 4.59, 44.19], [-2.24, 4.6, 44.18], [0.15, 6.14, 44.04], [-2.09, 9.3, 42.17], [-0.01, 7.75, 42.02], [-0.0, 1.43, 42.03], [2.08, 9.29, 41.88], [-0.15, 6.13, 40.01], [-2.24, 4.59, 39.86], [2.23, 4.6, 39.86], [-4.32, 6.14, 39.71], [-2.09, 2.98, 37.84], [-0.01, 1.43, 37.69], [-0.0, 7.76, 37.7], [2.08, 2.97, 37.55], [4.32, 6.13, 35.68], [2.23, 4.59, 35.53], [-2.24, 4.6, 35.53], [0.15, 6.14, 35.38], [-2.08, 9.28, 33.54], [0.01, 7.76, 33.39], [-0.0, 1.42, 33.36], [2.09, 9.29, 33.22], [-0.2, 6.12, 31.41], [-2.3, 4.63, 31.25], [2.24, 4.71, 31.37], [-4.34, 6.19, 30.97], [2.34, 9.32, 29.19], [-0.09, 1.3, 28.72], [0.03, 7.6, 29.05], [2.07, 2.93, 29.12]], "relaxed_positions_A": [[-0.0, 4.61, 6.86], [-0.0, 1.7, 6.85], [2.23, 3.16, 6.74], [-2.23, 7.93, 8.97], [2.24, 4.72, 8.97], [-4.47, 6.32, 8.95], [0.0, 4.74, 11.23], [0.0, 1.58, 11.23], [2.24, 3.16, 11.23], [-2.24, 7.9, 13.46], [2.24, 4.74, 13.46], [0.0, 0.0, 13.46], [0.0, 4.74, 15.7], [0.0, 1.58, 15.7], [2.24, 3.16, 15.7], [-2.24, 7.9, 17.93], [2.24, 4.74, 17.93], [0.0, 0.0, 17.93], [0.0, 4.74, 20.17], [0.0, 1.58, 20.17], [2.24, 3.16, 20.17], [-2.24, 7.9, 22.4], [2.24, 4.74, 22.39], [-0.0, 12.64, 22.37], [-0.01, 4.71, 24.61], [-0.02, 1.55, 24.58], [2.22, 3.17, 24.64], [-2.32, 7.74, 26.66], [2.26, 4.72, 26.92], [-0.01, 12.58, 26.82], [-0.0, 10.93, 6.86], [-0.0, 8.03, 6.85], [2.23, 9.48, 6.74], [2.24, 7.93, 8.97], [-2.23, 4.72, 8.97], [0.0, 6.32, 8.95], [0.0, 11.06, 11.23], [0.0, 7.9, 11.23], [2.24, 9.48, 11.23], [2.24, 7.9, 13.46], [-2.24, 4.74, 13.46], [0.0, 6.32, 13.46], [0.0, 11.06, 15.7], [0.0, 7.9, 15.7], [2.24, 9.48, 15.7], [2.24, 7.9, 17.93], [-2.24, 4.74, 17.93], [0.0, 6.32, 17.93], [0.0, 11.06, 20.17], [0.0, 7.9, 20.17], [2.24, 9.48, 20.17], [2.24, 7.91, 22.39], [-2.24, 4.74, 22.39], [-0.0, 6.33, 22.41], [0.0, 11.09, 24.63], [0.01, 7.94, 24.63], [-2.23, 3.18, 24.64], [2.32, 7.8, 26.74], [-2.28, 4.7, 26.96], [-0.0, 6.31, 26.81], [-2.14, 9.35, 50.82], [0.02, 8.2, 50.04], [-0.14, 1.96, 50.01], [2.03, 9.45, 50.9], [-0.16, 6.09, 48.66], [-2.18, 4.4, 48.69], [2.27, 4.64, 48.52], [-4.25, 6.06, 48.37], [2.37, 9.29, 46.52], [0.0, 1.44, 46.41], [-0.02, 7.76, 46.39], [2.08, 2.99, 46.24], [4.32, 6.15, 44.37], [2.23, 4.61, 44.22], [-2.23, 4.61, 44.22], [0.15, 6.16, 44.07], [-2.09, 9.32, 42.2], [-0.0, 7.77, 42.05], [-0.0, 1.45, 42.06], [2.08, 9.31, 41.91], [-0.15, 6.15, 40.04], [-2.24, 4.61, 39.89], [2.24, 4.61, 39.89], [-4.32, 6.16, 39.74], [-2.09, 3.0, 37.88], [-0.0, 1.45, 37.72], [-0.0, 7.77, 37.73], [2.08, 2.99, 37.58], [4.32, 6.15, 35.71], [2.23, 4.61, 35.57], [-2.23, 4.61, 35.56], [0.15, 6.16, 35.42], [-2.09, 9.3, 33.58], [0.01, 7.78, 33.42], [-0.01, 1.41, 33.36], [2.09, 9.31, 33.26], [-0.19, 6.15, 31.45], [-2.29, 4.63, 31.28], [2.24, 4.71, 31.38], [-4.34, 6.18, 30.99], [2.35, 9.31, 29.23], [-0.08, 1.3, 28.72], [0.04, 7.62, 29.05], [2.07, 2.93, 29.16]], "largest_force_eV_per_A": 0.033}, "run_times": ["structure search with the learned potential PET-MAD and D3 (104 atoms): 200 s on 16 vCPUs (AMD EPYC).", "r²SCAN+rVV10 potentials and edges of a bulk crystal in our DFT code, 2 runs (3 to 8 atoms): 5 to 7 s each on 16 vCPUs (AMD EPYC).", "HSE06 band edges of a bulk crystal in our DFT code, 2 runs (3 to 8 atoms): 7 to 14 s each on 16 vCPUs (AMD EPYC).", "r²SCAN+rVV10 relaxation of a slab in our DFT code, 3 runs (44 to 104 atoms): 39 to 139 s each on 16 vCPUs (AMD EPYC).", "r²SCAN+rVV10 single point of a slab in our DFT code, 3 runs (44 to 104 atoms): 43 to 182 s each on 16 vCPUs (AMD EPYC)."]}